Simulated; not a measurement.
{"formula": "K2Li2TiS4", "space_group": "P4_2/mcm", "property": "Bader charges", "method": {"name": "r²SCAN, with Bader's analysis of the density", "program": "our DFT code", "known_error": "In our tests on over 100 crystals, our DFT code's and VASP's mean charges of an element differed by 0.01 e in the median, and by about 0.3 e at most, in perchlorates, where our DFT code's match a calculation with all the electrons."}, "notes": ["A Bader charge is not an oxidation state: in a salt it's usually smaller, and in an alloy it also counts how the atoms share the space.", "Our own script averages the atoms' charges, and gives any maximum of the density on a bond between two like atoms of a non-metal or metalloid to those atoms.", "The remaining notes are on the crystal's structure and ground state.", "The gap in r²SCAN is typically 20 to 30% too narrow, by our tests."], "structure": {"cell": {"a": 5.827, "c": 12.797}, "sites": [["K", "4i", 0.2584, 0.2584, 0], ["Li", "4e", 0, 0.5, 0.25], ["Ti", "2b", 0, 0, 0.25], ["S", "8o", 0.2248, 0.2248, 0.3507]], "relaxed_in": "r²SCAN", "starting_structure": "a guess, made by putting other elements into another crystal's structure, and relaxing or resizing it with learned potentials"}, "values": {"mean_charges_e": {"K": 0.85, "Li": 0.88, "Ti": 1.75, "S": -1.3}, "mean_basin_volumes_Å3": {"K": 22.9, "Li": 3.5, "Ti": 9.9, "S": 38.6}}, "ground_state": {"method": "r²SCAN", "program": "our DFT code", "energy_above_hull_meV_per_atom": 0, "magnetic_order": "none"}, "run_times": {"this_property": ["Our DFT code, r²SCAN single point with Bader charges (18 atoms, 100 k-points): 44 s on 4 vCPUs (Intel Xeon)."]}}